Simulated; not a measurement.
{"material": "I4/mmm HfH₂(101) on P-42₁m BaSe₃(100)", "family": "metals on semiconductors and insulators", "design": {"substrate": "BaSe3", "film": "HfH2", "fit": 1}, "method": "One abrupt interface between two stoichiometric slabs in vacuum, at 0 K, with the film strained to the substrate. Indices are on the axes of each space group's standard setting. Each crystal was relaxed beforehand in r²SCAN+rVV10 in VASP. The learned potential PET-MAD ranked its faces and endings, and with D3 chose the arrangement, and but for magnetic metals and some other magnets set the film's thinning and inner displacements and each slab's far face, which DFT holds as they are. r²SCAN+rVV10 in our DFT code (PAW, 480 eV, dipole correction) relaxed up to 6 Å on each side of the interface, and the same atoms of each slab alone, for up to three pairs of endings. The values are those of the pair with the highest work of separation less the cost of its two cuts, which is the potential's less what the bare slabs gain in DFT. Band edges are those of the unstrained bulk crystals in HSE06, plus any spin–orbit shift from r²SCAN in VASP, lined up by the atoms' potentials in each slab's middle, and followed to the interface along any field there.", "check_against_measurements": {"summary": "The barriers were compared with published measurements on 249 pairs, whatever face was measured and with a pair's two barriers related by its measured gap, and were 0.45 eV off for electrons and 0.53 for holes (root mean square), with the largest misses on wide gaps. Their differences between two substrates under one metal beat predicting none, though for electrons only narrowly without the gaps of over 5 eV, but those between two metals on one substrate didn't: they were 0.44 eV off against 0.38, though 70% of those measured at 0.2 eV or more had the right sign. The works were compared with those of 62 pairs, mostly from liquid drops on ceramics or glass and then raised by 28% (the median by which the solid metals' calculated surface energies exceed their liquids' measured surface tensions), and were 0.76 J/m² too high on average, most of all on nitrides, SiC and diamond, and their differences were worse than predicting none (1.04 against 0.54 J/m²). The dipole is unchecked. Where two metals' barriers were calculated to differ by 0.65 eV or more, the measured difference was typically a third of that, so a ranking of metals is the calculation's, and may not hold in real contacts. The 25 electron barriers that were calculated at 0.6 eV or less, with 1.5 eV or more for holes, were 0.5 eV too low on average. About a fifth of the library was added after this comparison: most of its magnets, ordered alloys and semimetals, every crystal of over 24 atoms, and those with Pr, Nd or a noble gas. Eleven electron barriers with those metals, seven of them Cr's, were then 0.77 eV off, or 0.43 without Cr on BN, which was 2.2 eV too low. Three more were stopped unfinished.", "properties": {"electron barrier": {"bar": "missed, with an error in a change of substrate of 0.63 eV, against a bar of 0.40 and 1.31 for predicting no change", "least_change_taken_as_resolved": "0.65 eV"}, "hole barrier": {"bar": "missed, with an error in a change of substrate of 0.80 eV, against a bar of 0.40 and 1.71 for predicting no change", "least_change_taken_as_resolved": "0.8 eV"}}, "failed": {"a barrier's change between two metals on one substrate": "an error of 0.44 eV, against a bar of 0.40 and 0.38 for predicting no change", "work of separation": "an error in a change of 1.04 J/m², against a bar of 0.45 and 0.54 for predicting no change"}}, "known_limit": "Against measurements of liquid metals on crystals with a gap, this method's works of separation did worse than predicting no change. They are those of ideal, clean faces, and can be many times the measured ones, above all on diamond, SiC and nitrides.", "warnings": ["Nothing tests how far the two crystals would react in time, or whether this interface could be grown. Other faces, endings or oxygen contents can give very different values."], "caution": "Some of these results are doubtful; see the notes after them.", "substrate": {"formula": "BaSe3", "space_group": "P-42_1m", "lattice_lengths_A": [7.308, 7.308, 4.229], "face": "(100)", "cells_in_the_ending": 1, "outer_planes_before_relaxing": "Se, BaSe at 1.4 Å, Se at 2.8 Å", "on_the_relaxed_bare_face": "each element's outermost atom lies at a depth of 0.0 Å for Se and 1.7 Å for Ba", "hse06_gap_eV": 1.86, "r2scan_rvv10_gap_without_spin_orbit_coupling_eV": 1.33, "spin_orbit_coupling_included": true, "bare_ionisation_energy_eV": 5.93, "bare_electron_affinity_eV": 4.08}, "film": {"formula": "HfH2", "space_group": "I4/mmm", "lattice_lengths_A": [3.45, 3.45, 4.309], "face": "(101)", "cells_in_the_ending": 1, "outer_planes_before_relaxing": "H, Hf at 0.7 Å, H at 1.3 Å, H at 2.7 Å", "on_the_relaxed_bare_face": "each element's outermost atom lies at a depth of 0.0 Å for H and 0.9 Å for Hf", "note": "The lattice lengths are the unstrained crystal's, and the bare levels the strained film's.", "bare_work_function_eV": 3.73}, "fit": "13 cells of HfH₂(101) on 4 of BaSe₃(100), with [1-2-1] along [001], in 123.6 Å² and 268 atoms; the film is strained by +4.4% and −4.3% in the plane and +0.1% along its normal", "values": {"electron_barrier_eV": 1.54, "hole_barrier_eV": 0.31, "work_of_separation_J_per_m2": 2.18, "shortest_distance_across_A": 2.4, "interface_dipole_eV": -1.89}, "standard_errors": {"electron_barrier_eV": 0.2, "hole_barrier_eV": 0.2, "interface_dipole_eV": 0.2}, "definitions": {"electron_barrier_eV": "The substrate's conduction edge less the Fermi level.", "hole_barrier_eV": "The Fermi level less the substrate's valence edge.", "work_of_separation_J_per_m2": "The energy to part the interface into two relaxed slabs, with the film still strained.", "shortest_distance_across_A": "The shortest distance between an atom of the substrate and one of the film.", "interface_dipole_eV": "How far joining raises the film's levels against the substrate's, from where a common vacuum level puts them.", "standard_errors": "Rough allowances for tied endings, a field in a slab, charge in r²SCAN's bands or a semimetal's gap on the k-mesh. They aren't statistical, and leave out the method's own error."}, "search": ["the learned potential PET-MAD, with D3's dispersion, relaxed 32 placings, and has a work of separation of 2.39 J/m² for this one", "BaSe₃ ends, before relaxing and in one cell of its face, in Se, BaSe at 1.4 Å, Se at 2.8 Å", "HfH₂ ends, before relaxing and in one cell of its face, in H, Hf at 0.7 Å, H at 1.3 Å, H at 2.7 Å"], "other_endings": [], "bonding": "shortest distance across 2.40 Å (H–Se, the film's atom first); contacts within 1.17 times their covalent radii and 0.7 Å of both atoms' shortest: Hf–Se 19.4 per nm² at 2.60–2.85 Å", "structure": {"cell_A": [[-8.457, 0.0, 0.0], [-4.229, -14.615, 0.0], [0.0, 0.0, 50.4]], "symbols": "Se Ba Se Se Se Ba Se Se Se Ba Se Se Se Ba Se Se Se Ba Se Se Se Ba Se Se Se Ba Se Se Se Ba Se Se Se Ba Se Se Se Ba Se Se Se Ba Se Se Se Ba Se Se Se Ba Se Se Se Ba Se Se Se Ba Se Se Se Ba Se Se Se Ba Se Se Se Ba Se Se Se Ba Se Se Se Ba Se Se Se Ba Se Se Se Ba Se Se Se Ba Se Se Se Ba Se Se Se Ba Se Se Se Ba Se Se Se Ba Se Se Se Ba Se Se H Hf H H Hf H H Hf H H Hf H H Hf H H Hf H H Hf H H Hf H H Hf H H Hf H H Hf H H Hf H H Hf H H Hf H H Hf H H Hf H H Hf H H Hf H H Hf H H Hf H H Hf H H Hf H H Hf H H Hf H H Hf H H Hf H H Hf H H Hf H H Hf H H Hf H H Hf H H Hf H H Hf H H Hf H H Hf H H Hf H H Hf H H Hf H H Hf H H Hf H H Hf H H Hf H H Hf H H Hf H H Hf H H Hf H H Hf H H Hf H H Hf H H Hf H H Hf H H Hf H", "substrate_atoms": 112, "positions_from_the_learned_potential_A": [[-6.35, -5.3, 6.98], [-8.43, -7.22, 8.68], [-7.68, -3.86, 8.28], [-6.38, -2.35, 9.68], [-6.28, -5.85, 10.76], [-8.44, -3.6, 12.08], [-4.96, -7.27, 12.16], [-6.28, -1.4, 13.5], [-6.4, -5.05, 14.36], [-8.46, -7.31, 15.76], [-7.73, -3.65, 15.76], [-6.4, -2.26, 17.16], [-6.28, -5.91, 18.02], [-8.46, -3.65, 19.41], [-4.95, -7.31, 19.41], [-6.28, -1.4, 20.81], [-6.4, -5.05, 21.67], [-8.46, -7.31, 23.07], [-7.73, -3.65, 23.07], [-6.4, -2.26, 24.46], [-6.28, -5.91, 25.32], [-8.47, -3.71, 26.84], [-5.06, -7.46, 26.6], [-6.22, -1.42, 28.23], [-6.42, -4.71, 29.05], [-8.49, -6.76, 30.06], [-6.49, -3.96, 32.47], [-6.6, -0.65, 32.39], [-2.12, -5.3, 6.98], [-4.21, -7.22, 8.68], [-3.45, -3.86, 8.28], [-2.15, -2.35, 9.68], [-2.06, -5.85, 10.76], [-4.21, -3.6, 12.08], [-9.19, -7.27, 12.16], [-2.06, -1.4, 13.5], [-2.17, -5.05, 14.36], [-4.23, -7.31, 15.76], [-3.5, -3.65, 15.76], [-2.17, -2.26, 17.16], [-2.06, -5.91, 18.02], [-4.23, -3.65, 19.41], [-9.18, -7.31, 19.41], [-2.06, -1.4, 20.81], [-2.17, -5.05, 21.67], [-4.23, -7.31, 23.07], [-3.5, -3.65, 23.07], [-2.17, -2.26, 24.46], [-2.06, -5.91, 25.32], [-4.23, -3.69, 26.85], [-9.19, -7.36, 26.65], [-2.01, -1.44, 28.22], [-2.11, -4.59, 29.08], [-4.2, -6.77, 29.72], [-3.18, -4.98, 32.37], [-1.85, -1.32, 32.47], [-6.35, -12.61, 6.98], [-8.43, -14.53, 8.68], [-7.68, -11.16, 8.28], [-6.38, -9.66, 9.68], [-6.28, -13.16, 10.76], [-8.44, -10.9, 12.08], [-4.96, -14.57, 12.16], [-6.28, -8.7, 13.5], [-6.4, -12.36, 14.36], [-4.23, 0.0, 15.76], [-7.73, -10.96, 15.76], [-6.4, -9.56, 17.16], [-6.28, -13.22, 18.02], [-8.46, -10.96, 19.41], [-0.72, 0.0, 19.41], [-6.28, -8.7, 20.81], [-6.4, -12.36, 21.67], [-4.23, 0.0, 23.07], [-7.73, -10.96, 23.07], [-6.4, -9.56, 24.46], [-6.28, -13.22, 25.32], [-8.46, -11.05, 26.85], [-0.79, -0.06, 26.68], [-6.27, -8.81, 28.2], [-6.44, -11.9, 29.25], [-8.53, -14.02, 30.01], [-8.23, -9.79, 32.38], [-5.95, -7.36, 32.43], [-10.58, -12.61, 6.98], [-4.21, -14.53, 8.68], [-3.45, -11.16, 8.28], [-10.61, -9.66, 9.68], [-10.51, -13.16, 10.76], [-4.21, -10.9, 12.08], [-9.19, -14.57, 12.16], [-10.51, -8.7, 13.5], [-10.63, -12.36, 14.36], [0.0, 0.0, 15.76], [-3.5, -10.96, 15.76], [-10.63, -9.56, 17.16], [-10.51, -13.22, 18.02], [-4.23, -10.96, 19.41], [-4.95, 0.0, 19.41], [-10.51, -8.7, 20.81], [-10.63, -12.36, 21.67], [0.0, 0.0, 23.07], [-3.5, -10.96, 23.07], [-10.63, -9.56, 24.46], [-10.51, -13.22, 25.32], [-4.26, -11.05, 26.86], [-5.0, -0.06, 26.68], [-10.4, -8.76, 28.19], [-10.64, -11.96, 29.05], [-4.3, -14.03, 29.95], [-11.2, -11.92, 32.4], [-2.87, -8.42, 32.36], [-2.92, -7.61, 43.42], [-10.3, -9.15, 42.61], [-4.02, -6.26, 41.93], [-10.25, -9.4, 40.59], [-3.97, -6.5, 39.85], [-2.89, -8.09, 39.18], [-3.95, -6.72, 37.82], [-2.87, -8.31, 37.11], [-10.27, -9.89, 36.37], [-2.84, -8.46, 35.12], [-4.69, -8.77, 34.34], [-4.0, -6.96, 34.26], [-8.78, -5.36, 43.42], [-7.7, -6.91, 42.61], [-1.42, -4.01, 41.93], [-7.65, -7.15, 40.59], [-1.36, -4.26, 39.85], [-8.74, -5.84, 39.18], [-1.38, -4.47, 37.83], [-8.77, -6.08, 37.17], [-7.67, -7.64, 36.44], [-8.79, -6.24, 35.13], [-2.12, -6.57, 34.24], [-9.72, -4.76, 33.8], [-5.85, -6.49, 43.42], [-4.77, -8.03, 42.61], [-6.95, -5.14, 41.93], [-4.72, -8.28, 40.59], [-6.89, -5.38, 39.85], [-5.81, -6.97, 39.18], [-6.89, -5.6, 37.84], [-5.81, -7.17, 37.15], [-4.73, -8.73, 36.42], [-5.82, -7.29, 35.17], [-7.66, -7.82, 34.36], [-7.04, -5.95, 34.22], [-0.65, -1.99, 43.42], [-8.02, -3.53, 42.61], [-1.74, -0.64, 41.93], [-7.97, -3.78, 40.59], [-1.69, -0.88, 39.85], [-9.07, -2.47, 39.18], [-1.71, -1.07, 37.83], [-9.1, -2.67, 37.19], [-8.01, -4.25, 36.56], [-9.17, -2.84, 35.14], [-2.49, -3.23, 34.27], [-1.8, -1.3, 35.38], [-6.18, -3.11, 43.42], [-5.09, -4.66, 42.61], [-7.27, -1.76, 41.93], [-5.05, -4.9, 40.59], [-7.22, -2.01, 39.85], [-6.14, -3.6, 39.18], [-7.22, -2.21, 37.84], [-6.14, -3.81, 37.17], [-5.08, -5.38, 36.37], [-6.15, -3.91, 35.2], [-8.05, -4.38, 34.57], [-7.44, -2.53, 34.22], [-3.25, -4.24, 43.42], [-2.17, -5.78, 42.61], [-4.34, -2.89, 41.93], [-2.12, -6.03, 40.59], [-4.29, -3.13, 39.85], [-3.21, -4.72, 39.18], [-4.28, -3.35, 37.82], [-3.22, -4.95, 37.11], [-2.16, -6.52, 36.37], [-3.24, -5.04, 35.12], [-5.15, -5.43, 34.17], [-4.37, -3.58, 34.06], [-10.73, -14.36, 43.42], [-5.42, -1.28, 42.61], [-11.83, -13.01, 41.93], [-5.37, -1.53, 40.59], [-11.77, -13.25, 39.85], [-6.46, -0.22, 39.18], [-11.75, -13.44, 37.84], [-6.48, -0.42, 37.15], [-5.44, -2.01, 36.41], [-6.55, -0.55, 35.17], [-8.45, -0.94, 34.43], [-11.98, -13.79, 34.06], [-3.57, -0.87, 43.42], [-2.49, -2.41, 42.61], [-8.9, -14.13, 41.93], [-2.45, -2.66, 40.59], [-8.85, -14.37, 39.85], [-3.54, -1.35, 39.18], [-8.85, -14.58, 37.84], [-3.59, -1.57, 37.14], [-2.51, -3.15, 36.39], [-3.68, -1.72, 35.05], [-5.56, -2.11, 34.31], [-4.56, -0.27, 33.78], [-11.05, -10.98, 43.42], [-9.97, -12.53, 42.61], [-3.69, -9.63, 41.93], [-9.93, -12.77, 40.59], [-3.64, -9.88, 39.85], [-11.02, -11.47, 39.18], [-3.61, -10.07, 37.83], [-11.0, -11.66, 37.14], [-9.96, -13.25, 36.41], [-11.02, -11.79, 35.16], [-4.45, -12.18, 34.46], [-3.74, -10.39, 34.07], [-8.13, -12.11, 43.42], [-7.04, -13.65, 42.61], [-9.22, -10.76, 41.93], [-7.0, -13.9, 40.59], [-9.17, -11.0, 39.85], [-8.09, -12.59, 39.18], [-9.16, -11.2, 37.84], [-8.11, -12.79, 37.16], [-7.04, -14.36, 36.51], [-8.15, -12.95, 35.13], [-10.03, -13.4, 34.28], [-9.13, -11.69, 33.98], [-5.2, -13.23, 43.42], [-8.35, -0.16, 42.61], [-6.3, -11.88, 41.93], [-8.3, -0.41, 40.59], [-6.24, -12.12, 39.85], [-5.16, -13.71, 39.18], [-6.26, -12.3, 37.84], [-5.17, -13.87, 37.21], [-8.35, -0.86, 36.48], [-5.22, -13.94, 35.18], [-7.06, -14.47, 34.49], [-6.28, -12.71, 33.65], [-8.45, -8.74, 43.42], [-7.37, -10.28, 42.61], [-9.55, -7.38, 41.93], [-7.32, -10.53, 40.59], [-9.5, -7.63, 39.85], [-8.42, -9.22, 39.18], [-9.5, -7.86, 37.83], [-8.43, -9.43, 37.14], [-7.34, -10.99, 36.48], [-8.45, -9.61, 35.15], [-10.24, -10.05, 34.1], [-9.5, -8.14, 34.07], [-5.53, -9.86, 43.42], [-4.44, -11.4, 42.61], [-6.62, -8.51, 41.93], [-4.4, -11.65, 40.59], [-6.57, -8.75, 39.85], [-5.49, -10.34, 39.18], [-6.57, -8.94, 37.83], [-5.48, -10.52, 37.19], [-4.41, -12.09, 36.49], [-5.48, -10.64, 35.19], [-7.32, -11.16, 34.44], [-6.51, -9.36, 34.17]], "relaxed_positions_A": [[-6.35, -5.3, 6.98], [-8.43, -7.22, 8.68], [-7.68, -3.86, 8.28], [-6.38, -2.35, 9.68], [-6.28, -5.85, 10.76], [-8.44, -3.6, 12.08], [-4.96, -7.27, 12.16], [-6.28, -1.4, 13.5], [-6.4, -5.05, 14.36], [-8.46, -7.31, 15.76], [-7.73, -3.65, 15.76], [-6.4, -2.26, 17.16], [-6.28, -5.91, 18.02], [-8.46, -3.65, 19.41], [-4.95, -7.31, 19.41], [-6.28, -1.4, 20.81], [-6.4, -5.05, 21.67], [-8.46, -7.31, 23.07], [-7.73, -3.65, 23.07], [-6.4, -2.26, 24.46], [-6.28, -5.91, 25.32], [-8.47, -3.68, 26.79], [-5.03, -7.41, 26.63], [-6.24, -1.38, 28.22], [-6.42, -4.69, 29.09], [-8.51, -6.78, 30.06], [-6.49, -3.97, 32.37], [-6.58, -0.66, 32.35], [-2.12, -5.3, 6.98], [-4.21, -7.22, 8.68], [-3.45, -3.86, 8.28], [-2.15, -2.35, 9.68], [-2.06, -5.85, 10.76], [-4.21, -3.6, 12.08], [-9.19, -7.27, 12.16], [-2.06, -1.4, 13.5], [-2.17, -5.05, 14.36], [-4.23, -7.31, 15.76], [-3.5, -3.65, 15.76], [-2.17, -2.26, 17.16], [-2.06, -5.91, 18.02], [-4.23, -3.65, 19.41], [-9.18, -7.31, 19.41], [-2.06, -1.4, 20.81], [-2.17, -5.05, 21.67], [-4.23, -7.31, 23.07], [-3.5, -3.65, 23.07], [-2.17, -2.26, 24.46], [-2.06, -5.91, 25.32], [-4.24, -3.66, 26.79], [-9.17, -7.31, 26.68], [-2.03, -1.4, 28.2], [-2.12, -4.56, 29.1], [-4.19, -6.79, 29.71], [-3.1, -4.95, 32.32], [-1.93, -1.35, 32.52], [-6.35, -12.61, 6.98], [-8.43, -14.53, 8.68], [-7.68, -11.16, 8.28], [-6.38, -9.66, 9.68], [-6.28, -13.16, 10.76], [-8.44, -10.9, 12.08], [-4.96, -14.57, 12.16], [-6.28, -8.7, 13.5], [-6.4, -12.36, 14.36], [-4.23, 0.0, 15.76], [-7.73, -10.96, 15.76], [-6.4, -9.56, 17.16], [-6.28, -13.22, 18.02], [-8.46, -10.96, 19.41], [-0.72, 0.0, 19.41], [-6.28, -8.7, 20.81], [-6.4, -12.36, 21.67], [-4.23, 0.0, 23.07], [-7.73, -10.96, 23.07], [-6.4, -9.56, 24.46], [-6.28, -13.22, 25.32], [-8.45, -11.02, 26.81], [-0.76, -0.02, 26.7], [-6.28, -8.77, 28.19], [-6.43, -11.88, 29.26], [-8.52, -14.04, 30.02], [-8.24, -9.79, 32.34], [-5.95, -7.37, 32.36], [-10.58, -12.61, 6.98], [-4.21, -14.53, 8.68], [-3.45, -11.16, 8.28], [-10.61, -9.66, 9.68], [-10.51, -13.16, 10.76], [-4.21, -10.9, 12.08], [-9.19, -14.57, 12.16], [-10.51, -8.7, 13.5], [-10.63, -12.36, 14.36], [0.0, 0.0, 15.76], [-3.5, -10.96, 15.76], [-10.63, -9.56, 17.16], [-10.51, -13.22, 18.02], [-4.23, -10.96, 19.41], [-4.95, 0.0, 19.41], [-10.51, -8.7, 20.81], [-10.63, -12.36, 21.67], [0.0, 0.0, 23.07], [-3.5, -10.96, 23.07], [-10.63, -9.56, 24.46], [-10.51, -13.22, 25.32], [-4.26, -11.01, 26.81], [-4.97, -0.02, 26.7], [-10.4, -8.73, 28.17], [-10.65, -11.97, 29.09], [-4.33, -14.05, 29.95], [-11.19, -11.91, 32.35], [-2.84, -8.42, 32.32], [-2.94, -7.58, 43.42], [-10.31, -9.12, 42.61], [-4.03, -6.23, 41.93], [-10.27, -9.37, 40.59], [-3.98, -6.47, 39.85], [-2.9, -8.06, 39.18], [-3.96, -6.7, 37.8], [-2.88, -8.32, 37.12], [-10.26, -9.89, 36.36], [-2.83, -8.46, 35.11], [-4.69, -8.75, 34.28], [-4.0, -6.93, 34.23], [-8.79, -5.33, 43.42], [-7.71, -6.88, 42.61], [-1.43, -3.98, 41.93], [-7.66, -7.12, 40.59], [-1.38, -4.23, 39.85], [-8.76, -5.81, 39.18], [-1.38, -4.47, 37.83], [-8.76, -6.1, 37.17], [-7.68, -7.65, 36.41], [-8.77, -6.22, 35.15], [-2.11, -6.56, 34.21], [-9.7, -4.77, 33.83], [-5.86, -6.46, 43.42], [-4.78, -8.0, 42.61], [-6.96, -5.11, 41.93], [-4.74, -8.25, 40.59], [-6.91, -5.35, 39.85], [-5.83, -6.94, 39.18], [-6.9, -5.6, 37.83], [-5.81, -7.18, 37.12], [-4.73, -8.74, 36.39], [-5.82, -7.26, 35.14], [-7.66, -7.79, 34.29], [-7.04, -5.95, 34.12], [-0.66, -1.96, 43.42], [-8.03, -3.5, 42.61], [-1.76, -0.61, 41.93], [-7.99, -3.75, 40.59], [-1.7, -0.85, 39.85], [-9.08, -2.44, 39.18], [-1.72, -1.07, 37.82], [-9.1, -2.69, 37.2], [-8.02, -4.27, 36.54], [-9.14, -2.84, 35.12], [-2.5, -3.26, 34.31], [-1.75, -1.29, 35.34], [-6.19, -3.08, 43.42], [-5.11, -4.63, 42.61], [-7.29, -1.73, 41.93], [-5.06, -4.87, 40.59], [-7.23, -1.98, 39.85], [-6.15, -3.57, 39.18], [-7.23, -2.2, 37.83], [-6.14, -3.84, 37.14], [-5.07, -5.41, 36.36], [-6.12, -3.91, 35.17], [-8.01, -4.39, 34.55], [-7.47, -2.55, 34.12], [-3.26, -4.21, 43.42], [-2.18, -5.75, 42.61], [-4.36, -2.86, 41.93], [-2.13, -6.0, 40.59], [-4.31, -3.1, 39.85], [-3.23, -4.69, 39.18], [-4.29, -3.35, 37.82], [-3.22, -4.95, 37.09], [-2.16, -6.54, 36.36], [-3.25, -5.04, 35.1], [-5.13, -5.42, 34.07], [-4.38, -3.55, 33.97], [-10.74, -14.33, 43.42], [-5.43, -1.25, 42.61], [-11.84, -12.98, 41.93], [-5.39, -1.5, 40.59], [-11.79, -13.22, 39.85], [-6.48, -0.19, 39.18], [-11.75, -13.42, 37.83], [-6.47, -0.43, 37.13], [-5.44, -2.03, 36.4], [-6.54, -0.52, 35.15], [-8.44, -0.93, 34.43], [-12.04, -13.8, 33.98], [-3.59, -0.84, 43.42], [-2.51, -2.38, 42.61], [-8.91, -14.1, 41.93], [-2.46, -2.63, 40.59], [-8.86, -14.34, 39.85], [-3.55, -1.32, 39.18], [-8.85, -14.56, 37.84], [-3.59, -1.58, 37.17], [-2.51, -3.14, 36.41], [-3.68, -1.71, 35.05], [-5.57, -2.11, 34.27], [-4.55, -0.24, 33.8], [-11.07, -10.95, 43.42], [-9.99, -12.5, 42.61], [-3.71, -9.6, 41.93], [-9.94, -12.74, 40.59], [-3.66, -9.85, 39.85], [-11.03, -11.44, 39.18], [-3.62, -10.06, 37.82], [-11.0, -11.66, 37.13], [-9.96, -13.25, 36.39], [-10.99, -11.76, 35.15], [-4.43, -12.16, 34.45], [-3.75, -10.37, 34.04], [-8.14, -12.08, 43.42], [-7.06, -13.62, 42.61], [-9.24, -10.73, 41.93], [-7.01, -13.87, 40.59], [-9.19, -10.97, 39.85], [-8.11, -12.56, 39.18], [-9.16, -11.19, 37.83], [-8.1, -12.8, 37.15], [-7.03, -14.38, 36.51], [-8.15, -12.91, 35.15], [-10.02, -13.39, 34.24], [-9.12, -11.7, 33.95], [-5.21, -13.2, 43.42], [-8.36, -0.13, 42.61], [-6.31, -11.85, 41.93], [-8.31, -0.38, 40.59], [-6.26, -12.1, 39.85], [-5.18, -13.68, 39.18], [-6.25, -12.28, 37.85], [-5.17, -13.88, 37.22], [-8.36, -0.86, 36.48], [-5.19, -13.92, 35.19], [-7.05, -14.43, 34.51], [-6.27, -12.7, 33.65], [-8.47, -8.71, 43.42], [-7.38, -10.25, 42.61], [-9.56, -7.36, 41.93], [-7.34, -10.5, 40.59], [-9.51, -7.6, 39.85], [-8.43, -9.19, 39.18], [-9.5, -7.85, 37.82], [-8.42, -9.44, 37.13], [-7.34, -11.0, 36.45], [-8.45, -9.59, 35.14], [-10.24, -10.05, 34.06], [-9.49, -8.13, 34.09], [-5.54, -9.83, 43.42], [-4.46, -11.37, 42.61], [-6.64, -8.48, 41.93], [-4.41, -11.62, 40.59], [-6.58, -8.72, 39.85], [-5.5, -10.31, 39.18], [-6.57, -8.93, 37.82], [-5.47, -10.52, 37.18], [-4.4, -12.09, 36.48], [-5.48, -10.62, 35.18], [-7.3, -11.13, 34.4], [-6.48, -9.36, 34.12]], "largest_force_eV_per_A": 0.058}, "notes_on_the_results": {"warnings": ["The Fermi level has reached r²SCAN's own valence band, whose carriers hold it back, so the barriers are less sure. The edges are read just behind the relaxed atoms.", "The joined cell has rearranged, moving an atom of Se in BaSe₃ by 2.4 Å and an atom of H in HfH₂ by 1.6 Å, and another search could end elsewhere.", "The crystals have begun to react or mix, and the values include that. These atoms have lost at least half of their shortest bonds to their own crystal, and are bonded to the other: 8 Se of BaSe₃ (from Se to Hf)."]}, "run_times": ["structure search with the learned potential PET-MAD and D3 (268 atoms): 780 s on 16 vCPUs (AMD EPYC).", "r²SCAN+rVV10 potentials and edges of a bulk crystal in our DFT code (8 atoms): 6 s on 16 vCPUs (AMD EPYC).", "HSE06 band edges of a bulk crystal in our DFT code (8 atoms): 23 s on 16 vCPUs (AMD EPYC).", "r²SCAN+rVV10 relaxation of a slab in our DFT code, 3 runs (112 to 268 atoms): 197 to 1,571 s each on 16 vCPUs (Intel Xeon).", "r²SCAN+rVV10 single point of a slab in our DFT code, 3 runs (112 to 268 atoms): 180 to 1,412 s each on 16 vCPUs (Intel Xeon)."]}